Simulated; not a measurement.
{"series": "Local modes of C_Si–P_Si(+1) across hosts", "what_changes": "the host", "about": "These values are gathered from the members' own records, and the series may have further members that aren't given here. A pair of members is compared in the methods that have both. The methods disagree on it if two put it in opposite orders, each by more than any stated margin, and it's otherwise too close to tell if one is within that margin. Signs are counted likewise. A percentage is null where the mean size is within the margin. Agreement between methods doesn't show that they're right.", "quantities": [{"quantity": "the harmonic wavenumber of the highest local vibrational mode of the defect's light atoms and their neighbours, in cm⁻¹", "methods_and_checks": ["Plane-wave PAW DFT in VASP, by finite displacements, in cells of 64 to 224 sites. Each method relaxes the defect itself, on one fixed lattice. A mode counts as local only outside the host's phonon bands, so a defect with none may still vibrate faster than one whose mode lies in a gap between them. Another method's value is for the mode that is highest in r²SCAN, though it may not be that method's own highest. It's r²SCAN's value times their ratio, which may be from a smaller cell or fewer k-points. A small v is a vacancy. For modes of heavier atoms, r²SCAN passed a check against 45 measured lines in semiconductors, with none in an oxide. It found no mode for one. Its harmonic values of the rest were 2.0% off on average and 9% at worst, and its changes between defects in one host were 8% off, with the right sign in 269 of the 270 that were over 3%. HSE06 was about 2% off, and PBEsol and RPBE 3 to 4% too low."], "members": [{"member": "3C-SiC", "note": "In r²SCAN it lies in the gap between the host's phonon bands, from 644 to 743 cm⁻¹. It's mostly a motion of the atoms about the light ones.", "r²SCAN": 721.0, "HSE06": 724.0, "PBEsol": 707.0, "RPBE": 716.0}, {"member": "4H-SiC", "note": "In r²SCAN it lies in the gap between the host's phonon bands, from 627 to 740 cm⁻¹. It's mostly a motion of the atoms about the light ones.", "r²SCAN": 717.0, "HSE06": 731.0, "PBEsol": 716.0, "RPBE": 719.0}, {"member": "α-quartz SiO₂", "note": "In r²SCAN it lies 25% above the host's phonon bands. The light atom with the largest share is C (67%), which is nearest to O at 1.28 Å and O at 1.28 Å.", "r²SCAN": 1534.0, "HSE06": 1576.0, "PBEsol": 1514.0, "RPBE": 1476.0}, {"member": "β-Si₃N₄", "note": "In r²SCAN it lies 14% above the host's phonon bands. The light atom with the largest share is C (52%), which is nearest to N at 1.38 Å and N at 1.41 Å.", "r²SCAN": 1282.0, "HSE06": 1312.0, "PBEsol": 1279.0, "RPBE": 1274.0}], "agreement": {"margin": 10.0, "all methods": {"on_each_member's_sign": {"agree": 4, "disagree": 0}, "on_each_pair's_order": {"agree": 5, "disagree": 0, "too_close_to_tell": 1}}, "HSE06 against r²SCAN": {"on_each_member's_sign": {"agree": 4, "disagree": 0}, "on_each_pair's_order": {"agree": 5, "disagree": 0, "too_close_to_tell": 1}, "mean_difference": 22.2, "mean_absolute_difference_as_percent_of_the_mean_size": 2.1, "mean_absolute_difference_in_changes_between_members_as_percent_of_their_mean_size": 4.4}, "PBEsol against r²SCAN": {"on_each_member's_sign": {"agree": 4, "disagree": 0}, "on_each_pair's_order": {"agree": 5, "disagree": 0, "too_close_to_tell": 1}, "mean_difference": -9.5, "mean_absolute_difference_as_percent_of_the_mean_size": 0.9, "mean_absolute_difference_in_changes_between_members_as_percent_of_their_mean_size": 2.3}, "RPBE against r²SCAN": {"on_each_member's_sign": {"agree": 4, "disagree": 0}, "on_each_pair's_order": {"agree": 5, "disagree": 0, "too_close_to_tell": 1}, "mean_difference": -17.2, "mean_absolute_difference_as_percent_of_the_mean_size": 1.7, "mean_absolute_difference_in_changes_between_members_as_percent_of_their_mean_size": 6.1}}}]}